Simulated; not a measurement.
{"material": "P6₃mc InN(10-10) on I-42m Cu₂HgGeS₄(001)", "family": "junctions of semiconductors and insulators", "design": {"substrate": "Cu2HgGeS4", "film": "InN", "fit": 1}, "method": "One abrupt interface between two stoichiometric slabs in vacuum, at 0 K, with the film strained to the substrate. Indices are on the axes of each space group's standard setting. Each crystal was relaxed beforehand in r²SCAN+rVV10 in VASP. The learned potential PET-MAD ranked its faces and endings, and with D3 chose the arrangement, and but for magnetic metals and some other magnets set the film's thinning and inner displacements and each slab's far face, which DFT holds as they are. r²SCAN+rVV10 in our DFT code (PAW, 480 eV, dipole correction) relaxed up to 6 Å on each side of the interface, and the same atoms of each slab alone, for up to three pairs of endings. The values are those of the pair with the highest work of separation less the cost of its two cuts, which is the potential's less what the bare slabs gain in DFT. Band edges are those of the unstrained bulk crystals in HSE06, plus any spin–orbit shift from r²SCAN in VASP, lined up by the atoms' potentials in each slab's middle, and followed to the interface along any field there.", "check_against_measurements": {"summary": "The valence offsets were compared with published measurements on 103 pairs, whatever face was measured, and the conduction offsets on 40, many of them derived from measured gaps. They were 0.91 and 0.93 eV off (root mean square). Half of the valence offsets were within 0.38 eV, but 19 missed by over 1 eV, and the worst by 3.9 eV. Sorted afterwards, those with a face that is said to be made neutral by a partly filled plane, or with a warning of a field, did no better than predicting no change, and those with a gap of over 6 eV were about 1.2 eV off. The work and the dipole are unchecked. About a fifth of the library was added after this comparison: most of its magnets, ordered alloys and semimetals, every crystal of over 24 atoms, and those with Pr, Nd or a noble gas.", "properties": {"valence offset": {"bar": "missed, with a mean error in a change of 0.92 eV, against a bar of 0.35 and 1.76 for predicting no change", "least_change_taken_as_resolved": "0.95 eV"}, "conduction offset": {"bar": "missed, with a mean error in a change of 0.70 eV, against a bar of 0.35 and 1.42 for predicting no change", "least_change_taken_as_resolved": "0.95 eV"}}}, "warnings": ["Spin–orbit coupling may close or invert Cu₂HgGeS₄'s gap, which these edges don't allow for, so they may be out by a few tenths of an eV.", "Nothing tests how far the two crystals would react in time, or whether this interface could be grown. Other faces, endings or oxygen contents can give very different values."], "caution": "Some of these results are doubtful; see the notes after them.", "substrate": {"formula": "Cu2HgGeS4", "space_group": "I-42m", "lattice_lengths_A": [5.491, 5.491, 10.44], "face": "(001)", "cells_in_the_ending": 1, "outer_planes_before_relaxing": "Cu, S₂ at 1.2 Å, HgGe at 2.6 Å (the cut goes through a plane of Cu₂, and leaves it partly filled, with Cu)", "on_the_relaxed_bare_face": "each element's outermost atom lies at a depth of 0.0 Å for Cu, 0.1 Å for S, 1.5 Å for Hg and 1.6 Å for Ge", "hse06_gap_eV": 1.08, "r2scan_rvv10_gap_without_spin_orbit_coupling_eV": 0.31, "spin_orbit_coupling_included": true, "bare_ionisation_energy_eV": 5.49, "bare_electron_affinity_eV": 4.41}, "film": {"formula": "InN", "space_group": "P6_3mc", "lattice_lengths_A": [3.54, 3.54, 5.723], "face": "(10-10)", "cells_in_the_ending": 1, "outer_planes_before_relaxing": "InN, InN at 1.0 Å", "on_the_relaxed_bare_face": "each element's outermost atom lies at a depth of 0.0 Å for N and 0.2 Å for In", "note": "The lattice lengths are the unstrained crystal's, and the bare levels the strained film's.", "hse06_gap_eV": 0.68, "r2scan_rvv10_gap_without_spin_orbit_coupling_eV": 0.04, "spin_orbit_coupling_included": true, "bare_ionisation_energy_eV": 5.79, "bare_electron_affinity_eV": 5.1}, "fit": "3 cells of InN(10-10) on 2 of Cu₂HgGeS₄(001), with [0001] along [100], in 60.3 Å² and 176 atoms; the film is strained by +3.4% and −4.0% in the plane and +0.1% along its normal", "values": {"valence_offset_eV": -0.31, "conduction_offset_eV": -0.71, "work_of_separation_J_per_m2": 1.15, "shortest_distance_across_A": 1.89, "interface_dipole_eV": -0.01, "alignment": "staggered (type II), with the lower conduction edge in InN and the higher valence edge in Cu₂HgGeS₄"}, "standard_errors": {"valence_offset_eV": 0.2, "conduction_offset_eV": 0.2, "interface_dipole_eV": 0.2}, "definitions": {"valence_offset_eV": "The film's valence edge less the substrate's.", "conduction_offset_eV": "The film's conduction edge less the substrate's.", "work_of_separation_J_per_m2": "The energy to part the interface into two relaxed slabs, with the film still strained.", "shortest_distance_across_A": "The shortest distance between an atom of the substrate and one of the film.", "interface_dipole_eV": "How far joining raises the film's levels against the substrate's, from where a common vacuum level puts them.", "standard_errors": "Rough allowances for tied endings, a field in a slab, charge in r²SCAN's bands or a semimetal's gap on the k-mesh. They aren't statistical, and leave out the method's own error."}, "search": ["the learned potential PET-MAD, with D3's dispersion, relaxed 32 placings, and has a work of separation of 1.09 J/m² for this one", "Cu₂HgGeS₄ ends, before relaxing and in one cell of its face, in Cu, S₂ at 1.2 Å, HgGe at 2.6 Å (the cut goes through a plane of Cu₂, and leaves it partly filled, with Cu)", "InN ends, before relaxing and in one cell of its face, in InN, InN at 1.0 Å"], "other_endings": [], "bonding": "shortest distance across 1.89 Å (N–Cu, the film's atom first); contacts within 1.17 times their covalent radii and 0.7 Å of both atoms' shortest: N–Cu 3.3 per nm² at 1.89–1.94 Å, In–S 3.3 per nm² at 2.78–2.81 Å", "structure": {"cell_A": [[5.491, 0.0, 0.0], [0.0, 10.982, 0.0], [0.0, 0.0, 64.0]], "symbols": "Cu S S Hg Ge S S Cu Cu S S Hg Ge S S Cu Cu S S Hg Ge S S Cu Cu S S Hg Ge S S Cu Cu S S Hg Ge S S Cu Cu S S Hg Ge S S Cu Cu S S Hg Ge S S Cu Cu S S Hg Ge S S Cu Cu S S Hg Ge S S Cu Cu S S Hg Ge S S Cu In N In N In N In N In N In N In N In N In N In N In N In N In N In N In N In N In N In N In N In N In N In N In N In N In N In N In N In N In N In N In N In N In N In N In N In N In N In N In N In N In N In N In N In N In N In N In N In N", "substrate_atoms": 80, "positions_from_the_learned_potential_A": [[0.0, 2.76, 7.62], [3.84, 1.44, 7.75], [1.67, 4.07, 7.75], [5.49, 10.98, 9.08], [2.75, 2.75, 9.21], [1.49, 1.5, 10.61], [4.0, 3.99, 10.61], [2.75, 10.98, 11.78], [0.0, 2.74, 11.79], [1.24, 4.26, 12.98], [4.26, 1.24, 12.98], [2.75, 2.75, 14.4], [0.0, 0.0, 14.4], [4.26, 4.26, 15.81], [1.24, 1.24, 15.81], [0.0, 2.75, 17.01], [2.75, 0.0, 17.01], [3.98, 1.51, 18.2], [1.51, 3.98, 18.2], [0.0, 0.0, 19.62], [2.75, 2.75, 19.62], [1.51, 1.51, 21.03], [3.98, 3.98, 21.03], [2.75, 0.0, 22.23], [0.0, 2.75, 22.23], [1.24, 4.26, 23.42], [4.26, 1.24, 23.42], [2.75, 2.75, 24.84], [0.0, 0.0, 24.84], [4.26, 4.26, 26.25], [1.24, 1.24, 26.25], [5.49, 2.74, 27.43], [2.77, 0.03, 27.44], [4.02, 1.5, 28.66], [1.46, 4.01, 28.64], [0.0, 10.91, 30.18], [2.71, 2.72, 30.0], [1.51, 1.51, 31.43], [3.81, 3.97, 31.52], [0.25, 3.12, 32.27], [0.0, 8.25, 7.62], [3.84, 6.93, 7.75], [1.67, 9.56, 7.75], [5.49, 5.49, 9.08], [2.75, 8.24, 9.21], [1.49, 6.99, 10.61], [4.0, 9.48, 10.61], [2.75, 5.49, 11.78], [0.0, 8.23, 11.79], [1.24, 9.75, 12.98], [4.26, 6.73, 12.98], [2.75, 8.24, 14.4], [0.0, 5.49, 14.4], [4.26, 9.75, 15.81], [1.24, 6.73, 15.81], [0.0, 8.24, 17.01], [2.75, 5.49, 17.01], [3.98, 7.0, 18.2], [1.51, 9.47, 18.2], [0.0, 5.49, 19.62], [2.75, 8.24, 19.62], [1.51, 7.0, 21.03], [3.98, 9.47, 21.03], [2.75, 5.49, 22.23], [0.0, 8.24, 22.23], [1.24, 9.75, 23.42], [4.26, 6.73, 23.42], [2.75, 8.24, 24.84], [0.0, 5.49, 24.84], [4.26, 9.75, 26.25], [1.24, 6.73, 26.25], [5.48, 8.23, 27.42], [2.74, 5.48, 27.45], [4.03, 6.96, 28.63], [1.49, 9.5, 28.6], [5.46, 5.45, 30.17], [2.73, 8.22, 29.95], [1.55, 7.04, 31.4], [3.85, 9.47, 31.43], [5.1, 8.05, 32.47], [5.09, 7.55, 56.13], [3.07, 7.55, 56.38], [2.51, 5.72, 55.47], [0.37, 5.72, 55.4], [5.23, 9.38, 53.28], [3.08, 9.38, 53.33], [2.51, 7.55, 52.35], [0.35, 7.55, 52.35], [5.24, 7.55, 50.27], [3.08, 7.56, 50.26], [2.49, 5.72, 49.27], [0.34, 5.73, 49.28], [5.24, 9.38, 47.2], [3.08, 9.39, 47.2], [2.49, 7.55, 46.2], [0.34, 7.56, 46.21], [5.24, 7.55, 44.14], [3.08, 7.56, 44.13], [2.49, 5.72, 43.13], [0.34, 5.73, 43.14], [5.24, 9.38, 41.07], [3.08, 9.39, 41.06], [2.49, 7.55, 40.07], [0.34, 7.56, 40.07], [5.24, 7.54, 38.0], [3.08, 7.55, 37.98], [2.49, 5.72, 37.01], [0.33, 5.71, 37.02], [5.23, 9.45, 35.0], [3.07, 9.4, 34.92], [2.47, 7.57, 34.0], [0.34, 7.57, 34.14], [5.09, 0.23, 56.13], [3.07, 0.23, 56.38], [2.51, 9.38, 55.47], [0.37, 9.38, 55.4], [5.23, 2.06, 53.28], [3.08, 2.06, 53.33], [2.51, 0.23, 52.35], [0.35, 0.23, 52.35], [5.24, 0.23, 50.27], [3.08, 0.23, 50.26], [2.49, 9.38, 49.27], [0.34, 9.39, 49.28], [5.24, 2.06, 47.2], [3.08, 2.06, 47.2], [2.49, 0.23, 46.2], [0.34, 0.23, 46.21], [5.24, 0.23, 44.14], [3.08, 0.23, 44.13], [2.49, 9.38, 43.13], [0.34, 9.39, 43.14], [5.24, 2.06, 41.07], [3.08, 2.06, 41.06], [2.49, 0.23, 40.07], [0.34, 0.23, 40.07], [5.24, 0.24, 38.02], [3.08, 0.24, 37.98], [2.47, 9.38, 37.03], [0.33, 9.39, 37.07], [5.26, 2.0, 34.95], [3.11, 2.05, 34.89], [2.39, 0.23, 34.01], [0.31, 0.21, 33.98], [5.09, 3.89, 56.13], [3.07, 3.89, 56.38], [2.51, 2.06, 55.47], [0.37, 2.06, 55.4], [5.23, 5.72, 53.28], [3.08, 5.72, 53.33], [2.51, 3.89, 52.35], [0.35, 3.89, 52.35], [5.24, 3.89, 50.27], [3.08, 3.89, 50.26], [2.49, 2.06, 49.27], [0.34, 2.06, 49.28], [5.24, 5.72, 47.2], [3.08, 5.72, 47.2], [2.49, 3.89, 46.2], [0.34, 3.9, 46.21], [5.24, 3.89, 44.14], [3.08, 3.89, 44.13], [2.49, 2.06, 43.13], [0.34, 2.06, 43.14], [5.24, 5.72, 41.07], [3.08, 5.72, 41.06], [2.49, 3.89, 40.07], [0.34, 3.9, 40.07], [5.24, 3.89, 38.01], [3.08, 3.89, 37.98], [2.49, 2.06, 37.0], [0.34, 2.06, 37.03], [5.26, 5.69, 34.93], [3.1, 5.73, 34.89], [2.51, 3.89, 33.99], [0.4, 3.87, 34.03]], "relaxed_positions_A": [[0.0, 2.76, 7.62], [3.84, 1.44, 7.75], [1.67, 4.07, 7.75], [5.49, 10.98, 9.08], [2.75, 2.75, 9.21], [1.49, 1.5, 10.61], [4.0, 3.99, 10.61], [2.75, 10.98, 11.78], [0.0, 2.74, 11.79], [1.24, 4.26, 12.98], [4.26, 1.24, 12.98], [2.75, 2.75, 14.4], [0.0, 0.0, 14.4], [4.26, 4.26, 15.81], [1.24, 1.24, 15.81], [0.0, 2.75, 17.01], [2.75, 0.0, 17.01], [3.98, 1.51, 18.2], [1.51, 3.98, 18.2], [0.0, 0.0, 19.62], [2.75, 2.75, 19.62], [1.51, 1.51, 21.03], [3.98, 3.98, 21.03], [2.75, 0.0, 22.23], [0.0, 2.75, 22.23], [1.24, 4.26, 23.42], [4.26, 1.24, 23.42], [2.75, 2.75, 24.84], [0.0, 0.0, 24.84], [4.26, 4.26, 26.25], [1.24, 1.24, 26.25], [5.48, 2.73, 27.43], [2.77, 0.03, 27.45], [4.01, 1.5, 28.68], [1.46, 4.01, 28.62], [0.0, 10.91, 30.21], [2.69, 2.73, 30.01], [1.49, 1.54, 31.46], [3.78, 4.01, 31.52], [0.21, 3.17, 32.26], [0.0, 8.25, 7.62], [3.84, 6.93, 7.75], [1.67, 9.56, 7.75], [5.49, 5.49, 9.08], [2.75, 8.24, 9.21], [1.49, 6.99, 10.61], [4.0, 9.48, 10.61], [2.75, 5.49, 11.78], [0.0, 8.23, 11.79], [1.24, 9.75, 12.98], [4.26, 6.73, 12.98], [2.75, 8.24, 14.4], [0.0, 5.49, 14.4], [4.26, 9.75, 15.81], [1.24, 6.73, 15.81], [0.0, 8.24, 17.01], [2.75, 5.49, 17.01], [3.98, 7.0, 18.2], [1.51, 9.47, 18.2], [0.0, 5.49, 19.62], [2.75, 8.24, 19.62], [1.51, 7.0, 21.03], [3.98, 9.47, 21.03], [2.75, 5.49, 22.23], [0.0, 8.24, 22.23], [1.24, 9.75, 23.42], [4.26, 6.73, 23.42], [2.75, 8.24, 24.84], [0.0, 5.49, 24.84], [4.26, 9.75, 26.25], [1.24, 6.73, 26.25], [5.49, 8.24, 27.43], [2.74, 5.49, 27.45], [4.03, 6.96, 28.63], [1.49, 9.5, 28.61], [5.47, 5.44, 30.16], [2.74, 8.23, 29.95], [1.54, 7.05, 31.39], [3.83, 9.49, 31.45], [5.09, 8.05, 32.49], [5.1, 7.54, 56.15], [3.07, 7.54, 56.4], [2.52, 5.71, 55.49], [0.37, 5.71, 55.42], [5.23, 9.37, 53.3], [3.08, 9.37, 53.35], [2.51, 7.54, 52.37], [0.35, 7.54, 52.36], [5.24, 7.54, 50.29], [3.09, 7.54, 50.28], [2.5, 5.71, 49.29], [0.34, 5.71, 49.3], [5.24, 9.37, 47.22], [3.09, 9.37, 47.21], [2.5, 7.54, 46.22], [0.34, 7.54, 46.23], [5.24, 7.54, 44.15], [3.09, 7.54, 44.14], [2.5, 5.71, 43.15], [0.34, 5.71, 43.16], [5.24, 9.37, 41.08], [3.09, 9.37, 41.08], [2.5, 7.54, 40.08], [0.34, 7.54, 40.09], [5.24, 7.53, 38.02], [3.08, 7.54, 38.0], [2.49, 5.71, 37.01], [0.34, 5.7, 37.04], [5.24, 9.43, 35.02], [3.08, 9.38, 34.95], [2.49, 7.55, 33.99], [0.36, 7.56, 34.15], [5.1, 0.22, 56.15], [3.07, 0.22, 56.4], [2.52, 9.37, 55.49], [0.37, 9.37, 55.42], [5.23, 2.05, 53.3], [3.08, 2.05, 53.35], [2.51, 0.22, 52.37], [0.35, 0.22, 52.36], [5.24, 0.22, 50.29], [3.09, 0.22, 50.28], [2.5, 9.37, 49.29], [0.34, 9.37, 49.3], [5.24, 2.05, 47.22], [3.09, 2.05, 47.21], [2.5, 0.22, 46.22], [0.34, 0.22, 46.23], [5.24, 0.22, 44.15], [3.09, 0.22, 44.14], [2.5, 9.37, 43.15], [0.34, 9.37, 43.16], [5.24, 2.05, 41.08], [3.09, 2.05, 41.08], [2.5, 0.22, 40.08], [0.34, 0.22, 40.09], [5.24, 0.23, 38.03], [3.08, 0.23, 38.0], [2.48, 9.38, 37.04], [0.33, 9.38, 37.1], [5.28, 2.0, 34.95], [3.12, 2.04, 34.9], [2.41, 0.21, 34.0], [0.32, 0.19, 34.0], [5.1, 3.88, 56.15], [3.07, 3.88, 56.4], [2.52, 2.05, 55.49], [0.37, 2.05, 55.42], [5.23, 5.71, 53.3], [3.08, 5.71, 53.35], [2.51, 3.88, 52.37], [0.35, 3.88, 52.36], [5.24, 3.88, 50.29], [3.09, 3.88, 50.28], [2.5, 2.05, 49.29], [0.34, 2.05, 49.3], [5.24, 5.71, 47.22], [3.09, 5.71, 47.21], [2.5, 3.88, 46.22], [0.34, 3.88, 46.23], [5.24, 3.88, 44.15], [3.09, 3.88, 44.14], [2.5, 2.05, 43.15], [0.34, 2.05, 43.16], [5.24, 5.71, 41.08], [3.09, 5.71, 41.08], [2.5, 3.88, 40.08], [0.34, 3.88, 40.09], [5.25, 3.88, 38.02], [3.09, 3.88, 37.99], [2.5, 2.05, 37.01], [0.34, 2.05, 37.05], [5.27, 5.69, 34.95], [3.12, 5.72, 34.91], [2.53, 3.88, 34.0], [0.42, 3.86, 34.06]], "largest_force_eV_per_A": 0.059}, "notes_on_the_results": {"known_limit": "Our DFT code often warns that a k-mesh, which is shifted off Γ, lacks the crystal's symmetry. For 107 bulk crystals with that warning, the HSE06 gaps were within 0.1 eV of VASP's. Its effect on the slabs is untested. ", "warnings": ["Cu₂HgGeS₄'s bare levels, and so the dipole, are those of its partly filled plane, and may be far from a real surface's. So may the line-up, where the crystals hardly bond.", "r²SCAN all but closes InN's gap, so its edges are less sure.", "In r²SCAN's narrower gaps the two crystals' bands overlap, so charge that passes between them may make the offsets too small."]}, "run_times": ["structure search with the learned potential PET-MAD and D3 (176 atoms): 184 s on 16 vCPUs (Intel Xeon).", "r²SCAN+rVV10 potentials and edges of a bulk crystal in our DFT code, 2 runs (4 to 8 atoms): 4 to 6 s each on 16 vCPUs (AMD EPYC).", "HSE06 band edges of a bulk crystal in our DFT code, 2 runs (4 to 8 atoms): 6 to 14 s each on 16 vCPUs (AMD EPYC).", "r²SCAN+rVV10 relaxation of a slab in our DFT code, 3 runs (80 to 176 atoms): 107 to 910 s each on 16 vCPUs (AMD EPYC).", "r²SCAN+rVV10 single point of a slab in our DFT code, 3 runs (80 to 176 atoms): 38 to 270 s each on 16 vCPUs (AMD EPYC)."]}